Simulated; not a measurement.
{"formula": "Ni3Bi2Te2", "space_group": "C2/m", "property": "orbital make-up of the electronic states", "method": {"name": "r²SCAN+rVV10, with Löwdin's projections of the states", "program": "our DFT code", "known_error": "In our tests on 61 crystals, our DFT code and VASP agreed within 0.05 eV on a centre and 1 point on a share nine times in ten, but another choice of orbitals often changes a share by 10 to 60% of itself, and typically moves a centre by 0.1 eV, or by 0.3 for an early metal's d and 0.7 for a metal's p."}, "notes": ["Our DFT code projects the states on free atoms' orbitals, made orthogonal by Löwdin's method, and our own script averages over energy, so counts and shares are approximate.", "A shell's centre is the mean energy of the middle 80% of its filled states, over all its element's atoms, and its marks are the means around their 10% and 90% points. Its count includes its share of the bonds, so a formally empty shell has one too.", "Energies are from the Fermi level, and states are counted down to −12 eV, or −17 for Bi 6s, Bi 6p, Te 5s and Te 5p. A shell may have gaps between its marks, so its centre is a mean and needn't be a level. Weight in a distant band can pull a mark far out, and the centre too.", "Densities of states are of both spins, and are converged to about 5%, except beside narrow peaks and in dips. Those at the Fermi level are averaged over about 0.1 eV, so beside a steep edge they take in its tail.", "The rest of the states lies in shells that aren't named, such as most elements' outer s, or in no orbital, as between the atoms. Most metals' empty p shells aren't projected on, so their neighbours' counts and shares take in part of that weight.", "These states are calculated without spin–orbit coupling, which would split Bi 6p and Te 5p."], "structure": {"cell": {"a": 10.846, "b": 8.168, "c": 8.791, "beta": 127.65}, "sites": [["Ni", "4e", 0.25, 0.25, 0], ["Ni", "4g", 0, 0.2469, 0], ["Ni", "4i", 0.2009, 0, 0.1418], ["Bi", "4i", 0.0121, 0, 0.7774], ["Bi", "4i", 0.4696, 0, 0.1811], ["Te", "8j", 0.2229, 0.235, 0.6948]], "relaxed_in": "r²SCAN+rVV10", "starting_structure": "a guess, made by putting other elements into another crystal's structure, and relaxing or resizing it with learned potentials"}, "values": {"filled_shells": {"Ni 3d": {"electrons_per_atom": 8.9, "centre_eV": -2.04, "lower_mark_eV": -3.6, "upper_mark_eV": -0.9}, "Bi 6s": {"electrons_per_atom": 1.9, "centre_eV": -11.08, "lower_mark_eV": -12.7, "upper_mark_eV": -5.5}, "Bi 6p": {"electrons_per_atom": 3.1, "centre_eV": -3.49, "lower_mark_eV": -6.6, "upper_mark_eV": -0.9}, "Te 5s": {"electrons_per_atom": 1.9, "centre_eV": -11.91, "lower_mark_eV": -13.1, "upper_mark_eV": -7.1}, "Te 5p": {"electrons_per_atom": 4.3, "centre_eV": -3.7, "lower_mark_eV": -5.9, "upper_mark_eV": -1.0}}, "states_at_the_fermi_level_per_eV_per_atom": 0.56, "mean_states_per_eV_per_atom_in_ranges_from_the_fermi_level": {"−1.5 to 0 eV": 1.04, "−0.3 to 0 eV": 0.56, "0 to 0.3 eV": 0.57, "0 to 1.5 eV": 0.45}, "shares_at_the_fermi_level_percent": {"Ni 3d": 45, "Te 5p": 24, "Bi 6p": 24, "Te 5s": 1, "Bi 6s": 1, "the rest": 5}, "states_at_the_fermi_level_per_eV_per_atom_of_its_element": {"Ni 3d": 0.59, "Bi 6s": 0.014, "Bi 6p": 0.48, "Te 5s": 0.017, "Te 5p": 0.48}}, "ground_state": {"method": "r²SCAN+rVV10", "program": "our DFT code", "energy_above_hull_meV_per_atom": 19, "magnetic_order": "none"}, "notes_on_the_results": {"notes": ["Within 1.5 eV of the Fermi level the density of states, per eV and atom and averaged over about 0.1 eV, is highest (2.48) at −1.40 eV. Within 1.5 eV of the Fermi level it is lowest (0.35) at +0.80 eV."]}, "run_times": {"this_property": ["Our DFT code, r²SCAN+rVV10 single point with density of states (14 atoms, 6×6×6 k-mesh, 11×11×11 k-mesh for the density of states): 1.9 min on 16 vCPUs (AMD EPYC)."]}}